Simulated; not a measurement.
{"material": "P2₁2₁2 Pd₇Se₄(100) on P-42₁m BaSe₃(001)", "family": "metals on semiconductors and insulators", "design": {"substrate": "BaSe3", "film": "Pd7Se4", "fit": 1}, "method": "One abrupt interface between two stoichiometric slabs in vacuum, at 0 K, with the film strained to the substrate. Indices are on the axes of each space group's standard setting. Each crystal was relaxed beforehand in r²SCAN+rVV10 in VASP. The learned potential PET-MAD ranked its faces and endings, and with D3 chose the arrangement, and but for magnetic metals and some other magnets set the film's thinning and inner displacements and each slab's far face, which DFT holds as they are. r²SCAN+rVV10 in our DFT code (PAW, 480 eV, dipole correction) relaxed up to 6 Å on each side of the interface, and the same atoms of each slab alone, for up to three pairs of endings. The values are those of the pair with the highest work of separation less the cost of its two cuts, which is the potential's less what the bare slabs gain in DFT. That pair's bare film is then compared, by its shape, with a table, made once beforehand, of the substrates that this library's calculations relaxed for the same cut of its face. Here the most like of them lies clearly above the lowest in a cell that tiles this one, of those with no more paired anions. So the film is also started from that lowest slab, strained to fit, and relaxed and run in the same way as the search's. It ends 0.15 J/m² lower, so the work of separation, the film's bare levels and the dipole are that film's. Band edges are those of the unstrained bulk crystals in HSE06, plus any spin–orbit shift, lined up by the atoms' potentials in each slab's middle, and followed to the interface along any field there. The spin–orbit shifts of BaSe₃ are from r²SCAN in VASP.", "check_against_measurements": {"summary": "The barriers were compared with published measurements on 249 pairs, whatever face was measured and with a pair's two barriers related by its measured gap, and were 0.45 eV off for electrons and 0.53 for holes (root mean square), with the largest misses on wide gaps. Their differences between two substrates under one metal beat predicting none, though for electrons only narrowly without the gaps of over 5 eV, but those between two metals on one substrate didn't: they were 0.44 eV off against 0.38, though 70% of those measured at 0.2 eV or more had the right sign. The works were compared with those of 62 pairs, mostly from liquid drops on ceramics or glass and then raised by 28% (the median by which the solid metals' calculated surface energies exceed their liquids' measured surface tensions), and were 0.76 J/m² too high on average, most of all on nitrides, SiC and diamond, and their differences were worse than predicting none (1.04 against 0.54 J/m²). The dipole is unchecked. Where two metals' barriers were calculated to differ by 0.65 eV or more, the measured difference was typically a third of that, so a ranking of metals is the calculation's, and may not hold in real contacts. The 25 electron barriers that were calculated at 0.6 eV or less, with 1.5 eV or more for holes, were 0.5 eV too low on average. About a fifth of the library was added after this comparison: most of its magnets, ordered alloys and semimetals, every crystal of over 24 atoms, and those with Pr, Nd or a noble gas. Eleven electron barriers with those metals, seven of them Cr's, were then 0.77 eV off, or 0.43 without Cr on BN, which was 2.2 eV too low. Three more were stopped unfinished.", "properties": {"electron barrier": {"bar": "missed, with an error in a change of substrate of 0.63 eV, against a bar of 0.40 and 1.31 for predicting no change", "least_change_taken_as_resolved": "0.65 eV"}, "hole barrier": {"bar": "missed, with an error in a change of substrate of 0.80 eV, against a bar of 0.40 and 1.71 for predicting no change", "least_change_taken_as_resolved": "0.8 eV"}}, "failed": {"a barrier's change between two metals on one substrate": "an error of 0.44 eV, against a bar of 0.40 and 0.38 for predicting no change", "work of separation": "an error in a change of 1.04 J/m², against a bar of 0.45 and 0.54 for predicting no change"}}, "known_limit": "Against measurements of liquid metals on crystals with a gap, this method's works of separation did worse than predicting no change. They are those of ideal, clean faces, and can be many times the measured ones, above all on diamond, SiC and nitrides.", "warnings": ["Nothing tests how far the two crystals would react in time, or whether this interface could be grown. Other faces, endings or oxygen contents can give very different values."], "caution": "Some of these results are doubtful; see the notes after them.", "substrate": {"formula": "BaSe3", "space_group": "P-42_1m", "lattice_lengths_A": [7.308, 7.308, 4.229], "face": "(001)", "cells_in_the_ending": 1, "outer_planes_before_relaxing": "Se₂, Se at 1.3 Å, Ba₂ at 2.1 Å, Se at 2.8 Å (the cut goes through a plane of Se₄, and leaves it partly filled, with Se₂)", "on_the_relaxed_bare_face": "each element's outermost atom lies at a depth of 0.0 Å for Se and 1.9 Å for Ba", "hse06_gap_eV": 1.85, "r2scan_rvv10_gap_without_spin_orbit_coupling_eV": 1.33, "spin_orbit_coupling_included": true, "bare_ionisation_energy_eV": 6.43, "bare_electron_affinity_eV": 4.58}, "film": {"formula": "Pd7Se4", "space_group": "P2_12_12", "lattice_lengths_A": [6.988, 10.298, 5.315], "face": "(100)", "cells_in_the_ending": 1, "outer_planes_before_relaxing": "Pd, PdSe at 0.9 Å, Pd₂ at 1.4 Å, PdSe₂ at 2.2 Å", "on_the_relaxed_bare_face": "each element's outermost atom lies at a depth of 0.0 Å for Se and 0.6 Å for Pd", "note": "The lattice lengths are the unstrained crystal's, and the bare levels the strained film's.", "bare_work_function_eV": 5.19}, "fit": "2 cells of Pd₇Se₄(100) on 2 of BaSe₃(001), with [010] along [110], in 106.8 Å² and 184 atoms; the film is strained by +0.4% and −2.8% in the plane and +2.3% along its normal", "values": {"electron_barrier_eV": 0.89, "hole_barrier_eV": 0.96, "work_of_separation_J_per_m2": 1.18, "shortest_distance_across_A": 2.42, "interface_dipole_eV": -0.28}, "standard_errors": {}, "definitions": {"electron_barrier_eV": "The substrate's conduction edge less the Fermi level.", "hole_barrier_eV": "The Fermi level less the substrate's valence edge.", "work_of_separation_J_per_m2": "The energy to part the interface into two relaxed slabs, with the film still strained.", "shortest_distance_across_A": "The shortest distance between an atom of the substrate and one of the film.", "interface_dipole_eV": "How far joining raises the film's levels against the substrate's, from where a common vacuum level puts them."}, "search": ["the learned potential PET-MAD, with D3's dispersion, relaxed 48 placings of 3 pairs of endings, and has a work of separation of 1.32 J/m² for this one, against its own bare slabs", "BaSe₃ ends, before relaxing and in one cell of its face, in Se₂, Se at 1.3 Å, Ba₂ at 2.1 Å, Se at 2.8 Å (the cut goes through a plane of Se₄, and leaves it partly filled, with Se₂)", "Pd₇Se₄ ends, before relaxing and in one cell of its face, in Pd, PdSe at 0.9 Å, Pd₂ at 1.4 Å, PdSe₂ at 2.2 Å", "Pd₇Se₄ is chiral, and the search may have laid it in either hand"], "other_endings": ["with Pd₇Se₄ ending in PdSe, Pd₂ at 0.6 Å, PdSe₂ at 1.3 Å, Pd₂ at 2.1 Å, the search's own cells rank 0.18 J/m² behind in the same DFT, and that pair was taken no further", "with Pd₇Se₄ ending in Se, Pd₂ at 0.5 Å, PdSe₂ at 1.2 Å, Pd₂ at 2.0 Å, the search's own cells rank 0.58 J/m² behind in the same DFT, and that pair was taken no further"], "bonding": "shortest distance across 2.42 Å (Pd–Se, the film's atom first); contacts within 1.17 times their covalent radii and 0.7 Å of both atoms' shortest: Pd–Se 11.2 per nm² at 2.42–2.82 Å, Se–Ba 1.9 per nm² at 3.44–3.70 Å", "structure": {"cell_A": [[7.308, 7.308, 0.0], [-7.308, 7.308, 0.0], [0.0, 0.0, 53.76]], "symbols": "Se Se Se Ba Ba Se Se Se Se Se Se Ba Ba Se Se Se Se Se Se Ba Ba Se Se Se Se Se Se Ba Ba Se Se Se Se Se Se Ba Ba Se Se Se Se Se Se Ba Ba Se Se Se Se Se Se Ba Ba Se Se Se Se Se Se Ba Ba Se Se Se Se Se Se Ba Ba Se Se Se Se Se Se Ba Ba Se Se Se Se Se Se Ba Ba Se Se Se Se Se Se Ba Ba Se Se Se Se Pd Pd Pd Se Se Pd Pd Se Pd Pd Se Pd Pd Pd Se Se Pd Pd Se Pd Pd Se Pd Pd Pd Se Se Pd Pd Se Pd Pd Se Pd Pd Pd Se Se Pd Pd Se Pd Pd Se Pd Pd Pd Se Se Pd Pd Se Pd Pd Se Pd Pd Pd Se Se Pd Pd Se Pd Pd Se Pd Pd Pd Se Se Pd Pd Se Pd Pd Se Pd Pd Pd Se Se Pd Pd Se Pd Pd", "substrate_atoms": 96, "positions_from_the_learned_potential_A": [[1.35, 5.03, 7.06], [-1.37, 9.6, 7.05], [-0.01, 3.66, 8.44], [-0.0, 0.02, 8.97], [3.65, 3.67, 8.97], [-3.65, 7.32, 9.82], [-5.09, 8.74, 11.06], [5.09, 5.88, 11.05], [1.41, 5.07, 11.22], [-1.42, 9.54, 11.23], [0.0, 3.65, 12.53], [0.0, 0.0, 13.25], [3.65, 3.65, 13.25], [-3.65, 7.31, 13.98], [-5.05, 8.7, 15.31], [5.05, 5.91, 15.31], [1.4, 5.05, 15.42], [-1.4, 9.56, 15.42], [0.0, 3.65, 16.76], [0.0, 0.0, 17.48], [3.65, 3.65, 17.48], [-3.65, 7.31, 18.21], [-5.05, 8.7, 19.54], [5.05, 5.91, 19.54], [1.4, 5.05, 19.65], [-1.4, 9.56, 19.65], [0.0, 3.65, 20.99], [0.0, 0.0, 21.71], [3.65, 3.65, 21.71], [-3.65, 7.31, 22.43], [-5.05, 8.7, 23.77], [5.05, 5.91, 23.77], [1.4, 5.05, 23.88], [-1.4, 9.56, 23.88], [0.0, 3.65, 25.21], [0.0, 0.0, 25.94], [3.65, 3.65, 25.94], [-3.77, 7.3, 26.64], [-5.02, 8.78, 28.02], [5.12, 5.81, 28.04], [1.53, 5.09, 28.22], [-1.1, 9.07, 28.65], [-0.18, 3.87, 29.32], [7.17, 7.42, 30.13], [-3.35, 10.79, 30.27], [-4.83, 6.47, 31.49], [0.97, 2.71, 31.66], [-1.13, 12.62, 32.7], [1.35, 12.34, 7.06], [-1.37, 2.3, 7.05], [-0.01, 10.97, 8.44], [-0.0, 7.33, 8.97], [-3.66, 3.67, 8.97], [3.66, 7.32, 9.82], [2.22, 8.74, 11.06], [-2.22, 5.88, 11.05], [1.41, 12.38, 11.22], [-1.42, 2.24, 11.23], [-0.0, 10.96, 12.53], [0.0, 7.31, 13.25], [-3.65, 3.65, 13.25], [3.65, 7.31, 13.98], [2.26, 8.7, 15.31], [-2.26, 5.91, 15.31], [1.4, 12.36, 15.42], [-1.4, 2.26, 15.42], [-0.0, 10.96, 16.76], [0.0, 7.31, 17.48], [-3.65, 3.65, 17.48], [3.65, 7.31, 18.21], [2.26, 8.7, 19.54], [-2.26, 5.91, 19.54], [1.4, 12.36, 19.65], [-1.4, 2.26, 19.65], [-0.0, 10.96, 20.99], [0.0, 7.31, 21.71], [-3.65, 3.65, 21.71], [3.65, 7.31, 22.43], [2.26, 8.7, 23.77], [-2.26, 5.91, 23.77], [1.4, 12.36, 23.88], [-1.4, 2.26, 23.88], [-0.0, 10.96, 25.21], [0.0, 7.31, 25.94], [-3.65, 3.65, 25.94], [3.77, 7.25, 26.67], [2.31, 8.67, 27.91], [-2.29, 6.01, 27.98], [1.37, 12.36, 28.01], [-1.43, 2.3, 28.01], [0.1, 10.98, 29.5], [1.04, 7.36, 30.69], [3.54, 10.96, 30.07], [4.29, 8.12, 31.51], [1.77, 9.87, 32.61], [-2.52, 6.09, 31.75], [6.22, 6.69, 46.71], [2.54, 8.0, 46.19], [0.8, 3.82, 45.85], [0.44, 0.88, 45.46], [-1.41, 2.79, 45.57], [2.69, 5.55, 45.9], [4.92, 7.77, 45.0], [0.7, 6.18, 44.66], [2.01, 2.55, 44.22], [4.54, 5.2, 44.28], [-1.5, 3.93, 43.33], [3.19, 8.48, 43.35], [6.7, 7.17, 42.93], [1.15, 4.19, 42.64], [1.58, 7.03, 42.02], [3.4, 5.19, 42.04], [-0.91, 2.04, 41.99], [4.39, 7.46, 41.42], [1.32, 1.86, 41.16], [0.02, 5.35, 40.79], [-2.79, 2.83, 40.69], [3.41, 3.92, 39.83], [5.95, 6.72, 39.71], [2.46, 8.0, 39.37], [0.74, 3.76, 39.09], [0.26, 0.98, 38.51], [-1.55, 2.78, 38.51], [2.66, 5.79, 38.51], [4.81, 7.84, 37.81], [0.47, 6.11, 37.55], [1.71, 2.61, 37.14], [4.62, 5.19, 37.24], [-1.65, 3.91, 36.26], [3.2, 8.62, 36.13], [6.5, 7.24, 35.56], [0.92, 4.25, 35.51], [1.66, 7.14, 34.91], [3.28, 5.15, 35.14], [-1.1, 2.13, 34.64], [4.11, 6.52, 33.36], [1.26, 1.77, 33.97], [0.2, 5.68, 33.51], [3.94, 9.45, 33.63], [2.36, 4.23, 33.02], [2.56, 10.34, 46.71], [-1.11, 11.65, 46.19], [-2.86, 7.47, 45.85], [-3.22, 4.54, 45.46], [-5.06, 6.45, 45.57], [-0.96, 9.2, 45.9], [1.26, 11.43, 45.0], [-2.96, 9.84, 44.66], [-1.64, 6.2, 44.22], [0.88, 8.85, 44.28], [-5.16, 7.58, 43.33], [-0.47, 12.14, 43.35], [3.05, 10.83, 42.93], [-2.51, 7.84, 42.64], [-2.07, 10.68, 42.02], [-0.25, 8.85, 42.04], [-4.56, 5.7, 41.99], [0.74, 11.11, 41.42], [-2.34, 5.52, 41.16], [-3.64, 9.01, 40.79], [-6.44, 6.48, 40.69], [-0.25, 7.57, 39.83], [2.3, 10.37, 39.71], [-1.2, 11.65, 39.37], [-2.92, 7.41, 39.09], [-3.38, 4.62, 38.48], [-5.2, 6.47, 38.5], [-1.0, 9.43, 38.48], [1.13, 11.51, 37.89], [-3.23, 9.74, 37.58], [-1.89, 6.21, 37.18], [0.99, 8.85, 37.18], [-5.46, 7.64, 36.25], [-0.47, 12.26, 36.23], [2.91, 10.99, 35.75], [-2.78, 7.79, 35.51], [-2.26, 10.67, 35.1], [-0.39, 8.89, 35.04], [-4.41, 5.9, 34.88], [0.47, 11.11, 34.26], [-2.26, 5.03, 33.95], [-3.57, 9.25, 33.55], [-6.32, 6.35, 33.48], [-1.38, 7.71, 33.13]], "relaxed_positions_A": [[1.35, 5.03, 7.06], [-1.37, 9.6, 7.05], [-0.01, 3.66, 8.44], [-0.0, 0.02, 8.97], [3.65, 3.67, 8.97], [-3.65, 7.32, 9.82], [-5.09, 8.74, 11.06], [5.09, 5.88, 11.05], [1.41, 5.07, 11.22], [-1.42, 9.54, 11.23], [0.0, 3.65, 12.53], [0.0, 0.0, 13.25], [3.65, 3.65, 13.25], [-3.65, 7.31, 13.98], [-5.05, 8.7, 15.31], [5.05, 5.91, 15.31], [1.4, 5.05, 15.42], [-1.4, 9.56, 15.42], [0.0, 3.65, 16.76], [0.0, 0.0, 17.48], [3.65, 3.65, 17.48], [-3.65, 7.31, 18.21], [-5.05, 8.7, 19.54], [5.05, 5.91, 19.54], [1.4, 5.05, 19.65], [-1.4, 9.56, 19.65], [0.0, 3.65, 20.99], [0.0, 0.0, 21.71], [3.65, 3.65, 21.71], [-3.65, 7.31, 22.43], [-5.05, 8.7, 23.77], [5.05, 5.91, 23.77], [1.4, 5.05, 23.88], [-1.4, 9.56, 23.88], [0.0, 3.65, 25.21], [0.0, 0.0, 25.94], [3.65, 3.65, 25.94], [-3.73, 7.31, 26.6], [-5.02, 8.76, 27.99], [5.1, 5.84, 28.03], [1.52, 5.09, 28.22], [-1.11, 9.13, 28.62], [-0.14, 3.77, 29.31], [7.17, 7.48, 30.12], [-3.36, 10.8, 30.25], [-4.84, 6.45, 31.5], [1.0, 2.78, 31.71], [-1.15, 12.71, 32.64], [1.35, 12.34, 7.06], [-1.37, 2.3, 7.05], [-0.01, 10.97, 8.44], [-0.0, 7.33, 8.97], [-3.66, 3.67, 8.97], [3.66, 7.32, 9.82], [2.22, 8.74, 11.06], [-2.22, 5.88, 11.05], [1.41, 12.38, 11.22], [-1.42, 2.24, 11.23], [0.0, 10.96, 12.53], [0.0, 7.31, 13.25], [-3.65, 3.65, 13.25], [3.65, 7.31, 13.98], [2.26, 8.7, 15.31], [-2.26, 5.91, 15.31], [1.4, 12.36, 15.42], [-1.4, 2.26, 15.42], [0.0, 10.96, 16.76], [0.0, 7.31, 17.48], [-3.65, 3.65, 17.48], [3.65, 7.31, 18.21], [2.26, 8.7, 19.54], [-2.26, 5.91, 19.54], [1.4, 12.36, 19.65], [-1.4, 2.26, 19.65], [0.0, 10.96, 20.99], [0.0, 7.31, 21.71], [-3.65, 3.65, 21.71], [3.65, 7.31, 22.43], [2.26, 8.7, 23.77], [-2.26, 5.91, 23.77], [1.4, 12.36, 23.88], [-1.4, 2.26, 23.88], [0.0, 10.96, 25.21], [0.0, 7.31, 25.94], [-3.65, 3.65, 25.94], [3.75, 7.23, 26.63], [2.32, 8.66, 27.9], [-2.29, 6.01, 27.97], [1.36, 12.36, 28.01], [-1.45, 2.29, 27.96], [0.13, 10.99, 29.52], [1.01, 7.35, 30.67], [3.57, 10.97, 30.06], [4.26, 8.14, 31.55], [1.76, 9.91, 32.6], [-2.5, 6.13, 31.72], [6.24, 6.69, 46.73], [2.56, 7.99, 46.21], [0.82, 3.81, 45.87], [0.46, 0.88, 45.48], [-1.39, 2.79, 45.59], [2.71, 5.55, 45.92], [4.94, 7.77, 45.01], [0.72, 6.18, 44.67], [2.03, 2.55, 44.24], [4.56, 5.2, 44.3], [-1.48, 3.93, 43.35], [3.21, 8.48, 43.37], [6.72, 7.17, 42.95], [1.17, 4.19, 42.66], [1.6, 7.02, 42.04], [3.42, 5.19, 42.05], [-0.89, 2.04, 42.01], [4.42, 7.46, 41.44], [1.34, 1.86, 41.17], [0.04, 5.35, 40.81], [-2.77, 2.82, 40.71], [3.43, 3.91, 39.84], [5.97, 6.72, 39.73], [2.48, 8.0, 39.39], [0.76, 3.75, 39.11], [0.27, 0.99, 38.53], [-1.55, 2.77, 38.5], [2.68, 5.79, 38.53], [4.82, 7.81, 37.82], [0.48, 6.08, 37.59], [1.71, 2.6, 37.16], [4.64, 5.17, 37.28], [-1.68, 3.93, 36.23], [3.2, 8.62, 36.15], [6.49, 7.21, 35.54], [0.92, 4.26, 35.54], [1.67, 7.15, 34.89], [3.32, 5.14, 35.19], [-1.11, 2.13, 34.66], [4.11, 6.56, 33.43], [1.26, 1.84, 34.02], [0.21, 5.63, 33.54], [3.94, 9.51, 33.62], [2.44, 4.25, 33.06], [2.59, 10.34, 46.73], [-1.09, 11.65, 46.21], [-2.84, 7.47, 45.87], [-3.2, 4.53, 45.48], [-5.04, 6.44, 45.59], [-0.94, 9.2, 45.92], [1.28, 11.42, 45.01], [-2.94, 9.84, 44.67], [-1.62, 6.2, 44.24], [0.9, 8.85, 44.3], [-5.14, 7.58, 43.35], [-0.44, 12.13, 43.37], [3.07, 10.82, 42.95], [-2.49, 7.84, 42.66], [-2.05, 10.68, 42.04], [-0.23, 8.85, 42.05], [-4.54, 5.7, 42.01], [0.76, 11.11, 41.44], [-2.32, 5.52, 41.17], [-3.62, 9.0, 40.81], [-6.42, 6.48, 40.71], [-0.23, 7.57, 39.84], [2.32, 10.37, 39.73], [-1.17, 11.65, 39.39], [-2.9, 7.41, 39.11], [-3.37, 4.63, 38.48], [-5.2, 6.45, 38.5], [-1.0, 9.43, 38.51], [1.14, 11.47, 37.89], [-3.24, 9.7, 37.61], [-1.88, 6.21, 37.18], [0.99, 8.81, 37.22], [-5.48, 7.65, 36.24], [-0.46, 12.27, 36.24], [2.92, 10.98, 35.74], [-2.81, 7.8, 35.52], [-2.25, 10.65, 35.17], [-0.38, 8.89, 35.1], [-4.42, 5.9, 34.91], [0.48, 11.09, 34.28], [-2.28, 5.02, 33.91], [-3.56, 9.25, 33.6], [-6.33, 6.34, 33.48], [-1.33, 7.66, 33.19]], "largest_force_eV_per_A": 0.02}, "notes_on_the_results": {"warnings": ["BaSe₃'s bare levels, and so the dipole, are those of its partly filled plane, and may be far from a real surface's. So may the line-up, where the crystals hardly bond.", "The joined cell has rearranged, moving an atom of Se in BaSe₃ by 1.9 Å and an atom of Pd in Pd₇Se₄ by 1.3 Å, and another search could end elsewhere.", "The crystals have begun to react or mix, and the values include that. These atoms have lost at least half of their shortest bonds to their own crystal, and are bonded to the other: 4 Se of BaSe₃ (from Se to Pd).", "Alone, the slab of Pd₇Se₄ has rearranged, moving an atom of Pd by 2.4 Å. Its bare levels are that slab's, and the work is measured against it.", "The joined cell is the search's own, and wasn't started again from the lower bare film, so it may not be the lowest. A lower one would have a higher work, and could have another line-up and dipole.", "The comparison with measurements had each search's own bare slabs and joined cell, so it doesn't test a work that is found this way."]}, "run_times": ["structure search with the learned potential PET-MAD and D3 (184 atoms): 524 s on 16 vCPUs (AMD EPYC).", "r²SCAN+rVV10 potentials and edges of a bulk crystal in our DFT code (8 atoms): 6 s on 16 vCPUs (AMD EPYC).", "HSE06 band edges of a bulk crystal in our DFT code (8 atoms): 23 s on 16 vCPUs (AMD EPYC).", "r²SCAN+rVV10 relaxation of a slab in our DFT code, 7 runs (88 to 184 atoms): 136 to 1,162 s each on 16 vCPUs (AMD EPYC, Intel Xeon).", "r²SCAN+rVV10 single point of a slab in our DFT code, 3 runs (184 atoms): 481 to 979 s each on 60 vCPUs (Intel Xeon).", "r²SCAN+rVV10 single point of a slab in our DFT code, 4 runs (88 to 96 atoms): 196 to 353 s each on 16 vCPUs (AMD EPYC, Intel Xeon).", "r²SCAN+rVV10 relaxation of the film that starts from the table's slab in our DFT code (88 atoms): 163 s on 16 vCPUs (Intel Xeon).", "r²SCAN+rVV10 single point of the film that starts from the table's slab in our DFT code (88 atoms): 533 s on 16 vCPUs (Intel Xeon).", "HSE06 band edges of BaSe₃, at listed points and over the zone, in our DFT code (8 atoms): 22 s on 16 vCPUs (Intel Xeon)."]}